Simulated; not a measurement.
{"material": "P6/mmm TiB₂(0001) on Pnma YFeO₃(110)", "family": "metals on semiconductors and insulators", "design": {"substrate": "YFeO3", "film": "TiB2", "fit": 1}, "method": "One abrupt interface between two stoichiometric slabs in vacuum, at 0 K, with the film strained to the substrate. Indices are on the axes of each space group's standard setting. Each crystal was relaxed beforehand in r²SCAN+rVV10 in VASP. The learned potential PET-MAD ranked its faces and endings, and with D3 chose the arrangement, and but for magnetic metals and some other magnets set the film's thinning and inner displacements and each slab's far face, which DFT holds as they are. r²SCAN+rVV10 in our DFT code (PAW, 480 eV, dipole correction) relaxed up to 6 Å on each side of the interface, and the same atoms of each slab alone, for up to three pairs of endings. The values are those of the pair with the highest work of separation less the cost of its two cuts, which is the potential's less what the bare slabs gain in DFT. Band edges are those of the unstrained bulk crystals in HSE06, plus any spin–orbit shift from r²SCAN in VASP, lined up by the atoms' potentials in each slab's middle, and followed to the interface along any field there.", "check_against_measurements": {"summary": "The barriers were compared with published measurements on 249 pairs, whatever face was measured and with a pair's two barriers related by its measured gap, and were 0.45 eV off for electrons and 0.53 for holes (root mean square), with the largest misses on wide gaps. Their differences between two substrates under one metal beat predicting none, though for electrons only narrowly without the gaps of over 5 eV, but those between two metals on one substrate didn't: they were 0.44 eV off against 0.38, though 70% of those measured at 0.2 eV or more had the right sign. The works were compared with those of 62 pairs, mostly from liquid drops on ceramics or glass and then raised by 28% (the median by which the solid metals' calculated surface energies exceed their liquids' measured surface tensions), and were 0.76 J/m² too high on average, most of all on nitrides, SiC and diamond, and their differences were worse than predicting none (1.04 against 0.54 J/m²). The dipole is unchecked. Where two metals' barriers were calculated to differ by 0.65 eV or more, the measured difference was typically a third of that, so a ranking of metals is the calculation's, and may not hold in real contacts. The 25 electron barriers that were calculated at 0.6 eV or less, with 1.5 eV or more for holes, were 0.5 eV too low on average. About a fifth of the library was added after this comparison: most of its magnets, ordered alloys and semimetals, every crystal of over 24 atoms, and those with Pr, Nd or a noble gas. Eleven electron barriers with those metals, seven of them Cr's, were then 0.77 eV off, or 0.43 without Cr on BN, which was 2.2 eV too low. Three more were stopped unfinished.", "properties": {"electron barrier": {"bar": "missed, with an error in a change of substrate of 0.63 eV, against a bar of 0.40 and 1.31 for predicting no change", "least_change_taken_as_resolved": "0.65 eV"}, "hole barrier": {"bar": "missed, with an error in a change of substrate of 0.80 eV, against a bar of 0.40 and 1.71 for predicting no change", "least_change_taken_as_resolved": "0.8 eV"}}, "failed": {"a barrier's change between two metals on one substrate": "an error of 0.44 eV, against a bar of 0.40 and 0.38 for predicting no change", "work of separation": "an error in a change of 1.04 J/m², against a bar of 0.45 and 0.54 for predicting no change"}}, "known_limit": "Against measurements of liquid metals on crystals with a gap, this method's works of separation did worse than predicting no change. They are those of ideal, clean faces, and can be many times the measured ones, above all on diamond, SiC and nitrides.", "warnings": ["HSE06 can miss a magnet's gap by over 1 eV. It makes those of iron(III)'s and chromium(III)'s oxides too wide, and those of manganese(II)'s compounds too narrow.", "Nothing tests how far the two crystals would react in time, or whether this interface could be grown. Other faces, endings or oxygen contents can give very different values."], "caution": "Some of these results are doubtful; see the notes after them.", "substrate": {"formula": "YFeO3", "space_group": "Pnma", "lattice_lengths_A": [5.588, 7.568, 5.253], "face": "(110)", "cells_in_the_ending": 1, "outer_planes_before_relaxing": "O₂, YO at 0.6 Å, Fe₂ at 1.3 Å, YO at 2.0 Å (the cut goes through a plane of YO₃, and leaves it partly filled, with O₂)", "on_the_relaxed_bare_face": "each element's outermost atom lies at a depth of 0.0 Å for O, 0.5 Å for Y and 1.2 Å for Fe", "space_group_note": "The group is that without the spins. The cell was relaxed in a magnetic order of lower symmetry.", "hse06_gap_eV": 3.63, "r2scan_rvv10_gap_without_spin_orbit_coupling_eV": 1.64, "spin_orbit_coupling_included": false, "bare_ionisation_energy_eV": 7.04, "bare_electron_affinity_eV": 3.41}, "film": {"formula": "TiB2", "space_group": "P6/mmm", "lattice_lengths_A": [3.026, 3.026, 3.219], "face": "(0001)", "cells_in_the_ending": 1, "outer_planes_before_relaxing": "Ti, B₂ at 1.6 Å", "on_the_relaxed_bare_face": "each element's outermost atom lies at a depth of 0.0 Å for Ti and 1.5 Å for B", "note": "The lattice lengths are the unstrained crystal's, and the bare levels the strained film's.", "bare_work_function_eV": 4.85}, "fit": "6 cells of TiB₂(0001) on 1 of YFeO₃(110), with [1-100] along [001], in 49.4 Å² and 172 atoms; the film is strained by +3.6% and +0.2% in the plane and −0.2% along its normal", "values": {"electron_barrier_eV": 0.97, "hole_barrier_eV": 2.66, "work_of_separation_J_per_m2": 3.77, "shortest_distance_across_A": 2.04, "interface_dipole_eV": 0.47}, "standard_errors": {}, "definitions": {"electron_barrier_eV": "The substrate's conduction edge less the Fermi level.", "hole_barrier_eV": "The Fermi level less the substrate's valence edge.", "work_of_separation_J_per_m2": "The energy to part the interface into two relaxed slabs, with the film still strained.", "shortest_distance_across_A": "The shortest distance between an atom of the substrate and one of the film.", "interface_dipole_eV": "How far joining raises the film's levels against the substrate's, from where a common vacuum level puts them."}, "search": ["the learned potential PET-MAD, with D3's dispersion, relaxed 32 placings of 4 pairs of endings, and has a work of separation of 3.96 J/m² for this one", "YFeO₃ ends, before relaxing and in one cell of its face, in O₂, YO at 0.6 Å, Fe₂ at 1.3 Å, YO at 2.0 Å (the cut goes through a plane of YO₃, and leaves it partly filled, with O₂)", "TiB₂ ends, before relaxing and in one cell of its face, in Ti, B₂ at 1.6 Å", "the potential has no spin, and was given Ga in place of Fe"], "other_endings": ["in the same DFT with YFeO₃ ending in Y, O₂ at 0.4 Å, O at 0.8 Å, Fe₂ at 1.4 Å (the cut goes through a plane of O₄, and leaves it partly filled, with O₂), which ranks 0.58 J/m² behind: electron barrier 0.96 eV, hole barrier 2.67 eV, dipole +1.78 eV and work of separation 3.23 J/m², with a bare ionisation energy of 5.74 eV for YFeO₃ and Ti–O nearest across (its joined cell's furthest atom, of Y, moved 1.23 Å; less sure, for a rearranged joined cell and the start of a reaction or of mixing)"], "bonding": "shortest distance across 2.04 Å (Ti–O, the film's atom first); contacts within 1.17 times their covalent radii and 0.7 Å of both atoms' shortest: Ti–O 18.2 per nm² at 2.04–2.20 Å, Ti–Fe 6.1 per nm² at 2.60–2.75 Å", "magnetism": ["bulk YFeO₃ is antiferromagnetic, with 4.0 µB on Fe, which came lowest from 4 collinear starts in VASP's r²SCAN before it was relaxed, by 82 meV for each magnetic atom; longer and non-collinear orders weren't tried, and the real crystal's may differ", "in our DFT code's spheres, which differ from VASP's, its magnetic atoms nearest the interface have 2.6 to 3.1 µB on Fe, against 3.4 to 3.5 µB on Fe at the bare face; inside the slab they have 3.8 µB on Fe", "YFeO₃'s cells are counted as magnetic ones, and its slab's moments needn't cancel", "YFeO₃'s edges leave out spin–orbit coupling", "with spins started as in the bulk, the joined cell has −5.6 µB, and its parts 0.0"], "moments_of_the_structures_atoms_bohr_magnetons": [-0.25, -0.17, -0.01, -0.22, -3.42, -3.53, -0.1, -0.0, -0.08, -0.03, 0.04, 0.02, 0.0, -0.07, 3.73, 3.71, 0.01, -0.0, 0.01, -0.01, 0.01, -0.01, 0.0, -0.02, -3.76, -3.78, -0.01, -0.0, 0.01, 0.02, -0.01, -0.0, -0.0, 0.02, 3.79, 3.79, 0.01, 0.0, -0.0, -0.01, 0.01, 0.0, 0.0, -0.01, -3.79, -3.79, -0.01, 0.0, 0.0, 0.01, -0.01, 0.0, 0.0, 0.01, 3.79, 3.79, 0.01, -0.0, -0.0, -0.01, 0.01, 0.0, -0.0, -0.01, -3.79, -3.79, -0.01, -0.0, 0.01, 0.02, -0.02, -0.0, 0.0, 0.03, 3.78, 3.75, -0.01, -0.0, -0.01, -0.03, -0.08, 0.0, 0.0, -0.03, -3.73, -3.59, -0.13, -0.0, -0.01, 0.09, -0.12, -0.18, -0.0, -0.0, 2.61, 3.11, -0.0, 0.0, 0.03, 0.01, -0.02, -0.02, -0.03, -0.0, -0.0, -0.01, -0.0, 0.0, 0.01, 0.0, 0.01, -0.19, -0.02, -0.02, -0.03, -0.0, -0.0, -0.0, 0.0, -0.0, 0.01, 0.0, 0.0, -0.18, -0.02, -0.02, -0.03, -0.0, -0.0, -0.01, -0.0, -0.0, 0.02, 0.01, 0.0, -0.38, -0.02, -0.02, -0.03, -0.0, -0.0, -0.01, 0.0, -0.0, 0.0, -0.0, 0.0, 0.01, -0.02, -0.02, -0.03, -0.0, -0.0, -0.01, 0.0, 0.0, 0.0, 0.0, -0.0, 0.04, -0.02, -0.02, -0.03, -0.0, -0.0, -0.0, 0.0, -0.0, 0.01, 0.0, 0.0, -0.02], "structure": {"cell_A": [[5.253, 0.0, 0.0], [0.0, 9.408, 0.0], [0.0, 0.0, 50.4]], "symbols": "O O Y O Fe Fe O Y O O O O Y O Fe Fe O Y O O O O Y O Fe Fe O Y O O O O Y O Fe Fe O Y O O O O Y O Fe Fe O Y O O O O Y O Fe Fe O Y O O O O Y O Fe Fe O Y O O O O Y O Fe Fe O Y O O O O Y O Fe Fe O Y O O O O Y O Fe Fe O Y O O B B Ti B B Ti B B Ti B B Ti B B Ti B B Ti B B Ti B B Ti B B Ti B B Ti B B Ti B B Ti B B Ti B B Ti B B Ti B B Ti B B Ti B B Ti B B Ti B B Ti B B Ti B B Ti B B Ti B B Ti", "substrate_atoms": 100, "positions_from_the_learned_potential_A": [[0.54, 9.02, 7.43], [3.39, 1.25, 7.84], [2.55, 8.66, 7.91], [3.7, 6.58, 7.98], [2.51, 5.6, 8.92], [5.03, 0.72, 8.63], [1.21, 4.36, 9.1], [2.59, 2.5, 9.46], [1.83, 7.23, 9.65], [4.13, 8.87, 9.84], [1.54, 0.53, 9.85], [4.78, 2.26, 9.88], [4.96, 6.83, 9.93], [3.69, 4.8, 10.21], [0.09, 3.87, 10.82], [2.53, 8.58, 10.93], [1.64, 2.9, 11.52], [0.08, 0.93, 11.69], [0.58, 5.53, 11.73], [3.62, 7.2, 11.96], [1.0, 8.29, 12.09], [3.18, 0.58, 12.16], [2.74, 5.14, 12.31], [4.25, 3.19, 12.46], [2.63, 2.21, 13.09], [0.0, 6.91, 13.09], [1.01, 1.22, 13.72], [2.53, 8.67, 13.9], [2.05, 3.86, 14.04], [4.24, 5.56, 14.21], [1.62, 6.61, 14.23], [4.67, 8.31, 14.39], [5.15, 3.5, 14.53], [3.64, 1.55, 14.72], [0.0, 0.55, 15.34], [2.63, 5.26, 15.34], [1.62, 8.96, 15.96], [0.1, 7.01, 16.15], [0.58, 2.2, 16.29], [3.64, 3.9, 16.45], [1.01, 4.95, 16.47], [3.21, 6.65, 16.64], [2.73, 1.84, 16.78], [4.24, 9.29, 16.96], [2.63, 8.3, 17.59], [0.0, 3.6, 17.59], [1.01, 7.3, 18.21], [2.53, 5.35, 18.4], [2.05, 0.54, 18.54], [4.24, 2.24, 18.7], [1.62, 3.29, 18.72], [4.67, 4.99, 18.89], [5.15, 0.18, 19.03], [3.64, 7.63, 19.21], [0.0, 6.64, 19.84], [2.63, 1.94, 19.84], [1.62, 5.64, 20.46], [0.1, 3.69, 20.64], [0.58, 8.29, 20.79], [3.64, 0.58, 20.95], [1.01, 1.63, 20.97], [3.21, 3.33, 21.13], [2.73, 7.93, 21.28], [4.24, 5.97, 21.46], [2.63, 4.98, 22.08], [0.0, 0.28, 22.08], [1.01, 3.99, 22.71], [2.53, 2.03, 22.89], [2.05, 6.63, 23.03], [4.24, 8.33, 23.2], [1.62, 9.38, 23.22], [4.67, 1.67, 23.38], [5.15, 6.27, 23.52], [3.64, 4.31, 23.71], [5.23, 3.34, 24.32], [2.65, 8.01, 24.28], [1.62, 2.39, 24.98], [0.12, 0.37, 25.07], [0.53, 4.94, 25.34], [3.64, 6.64, 25.43], [1.02, 7.74, 25.33], [3.24, 9.37, 25.57], [2.67, 4.57, 25.94], [4.23, 2.56, 26.06], [2.61, 1.6, 26.52], [0.1, 6.52, 26.4], [1.07, 0.56, 27.06], [2.65, 8.13, 27.33], [1.92, 3.19, 27.68], [4.3, 4.15, 28.53], [1.69, 6.09, 27.5], [4.57, 7.29, 27.91], [0.01, 2.14, 28.13], [3.46, 0.79, 28.17], [2.85, 0.92, 30.0], [2.8, 3.46, 29.37], [1.29, 7.24, 30.77], [0.29, 5.85, 29.21], [1.37, 4.35, 30.62], [3.99, 5.81, 30.84], [3.94, 8.88, 42.97], [3.05, 1.03, 42.97], [2.18, 8.88, 41.51], [3.93, 8.88, 39.88], [3.06, 1.04, 39.88], [2.18, 8.88, 38.28], [3.93, 8.88, 36.68], [3.06, 1.04, 36.68], [2.19, 8.89, 35.07], [3.93, 8.88, 33.46], [3.06, 1.04, 33.45], [2.11, 8.75, 31.91], [3.94, 2.6, 42.97], [3.05, 4.17, 42.97], [2.18, 2.6, 41.51], [3.93, 2.61, 39.88], [3.06, 4.17, 39.88], [2.18, 2.61, 38.28], [3.93, 2.61, 36.68], [3.06, 4.17, 36.68], [2.19, 2.6, 35.06], [3.93, 2.61, 33.44], [3.06, 4.18, 33.46], [2.14, 2.7, 31.86], [1.31, 1.04, 42.97], [0.43, 2.6, 42.97], [4.81, 1.04, 41.51], [1.31, 1.04, 39.88], [0.43, 2.61, 39.88], [4.81, 1.04, 38.28], [1.31, 1.04, 36.68], [0.44, 2.61, 36.68], [4.81, 1.04, 35.06], [1.31, 1.04, 33.44], [0.44, 2.61, 33.44], [4.82, 1.03, 31.95], [3.94, 5.74, 42.97], [3.05, 7.31, 42.97], [2.18, 5.74, 41.51], [3.93, 5.74, 39.88], [3.06, 7.31, 39.88], [2.18, 5.74, 38.28], [3.93, 5.74, 36.68], [3.06, 7.31, 36.68], [2.19, 5.74, 35.1], [3.94, 5.74, 33.58], [3.06, 7.31, 33.49], [2.24, 5.77, 31.95], [1.31, 4.17, 42.97], [0.43, 5.74, 42.97], [4.81, 4.17, 41.51], [1.31, 4.17, 39.88], [0.43, 5.74, 39.88], [4.81, 4.17, 38.28], [1.31, 4.17, 36.68], [0.44, 5.74, 36.68], [4.81, 4.16, 35.08], [1.31, 4.18, 33.52], [0.44, 5.74, 33.5], [4.84, 4.25, 31.94], [1.31, 7.31, 42.97], [0.43, 8.87, 42.97], [4.81, 7.31, 41.51], [1.31, 7.31, 39.88], [0.43, 8.88, 39.88], [4.81, 7.31, 38.28], [1.31, 7.31, 36.68], [0.44, 8.88, 36.68], [4.81, 7.32, 35.09], [1.31, 7.3, 33.57], [0.44, 8.88, 33.47], [4.86, 7.24, 32.0]], "relaxed_positions_A": [[0.54, 9.02, 7.43], [3.39, 1.25, 7.84], [2.55, 8.66, 7.91], [3.7, 6.58, 7.98], [2.51, 5.6, 8.92], [5.03, 0.72, 8.63], [1.21, 4.36, 9.1], [2.59, 2.5, 9.46], [1.83, 7.23, 9.65], [4.13, 8.87, 9.84], [1.54, 0.53, 9.85], [4.78, 2.26, 9.88], [4.96, 6.83, 9.93], [3.69, 4.8, 10.21], [0.09, 3.87, 10.82], [2.53, 8.58, 10.93], [1.64, 2.9, 11.52], [0.08, 0.93, 11.69], [0.58, 5.53, 11.73], [3.62, 7.2, 11.96], [1.0, 8.29, 12.09], [3.18, 0.58, 12.16], [2.74, 5.14, 12.31], [4.25, 3.19, 12.46], [2.63, 2.21, 13.09], [0.0, 6.91, 13.09], [1.01, 1.22, 13.72], [2.53, 8.67, 13.9], [2.05, 3.86, 14.04], [4.24, 5.56, 14.21], [1.62, 6.61, 14.23], [4.67, 8.31, 14.39], [5.15, 3.5, 14.53], [3.64, 1.55, 14.72], [0.0, 0.55, 15.34], [2.63, 5.26, 15.34], [1.62, 8.96, 15.96], [0.1, 7.01, 16.15], [0.58, 2.2, 16.29], [3.64, 3.9, 16.45], [1.01, 4.95, 16.47], [3.21, 6.65, 16.64], [2.73, 1.84, 16.78], [4.24, 9.29, 16.96], [2.63, 8.3, 17.59], [0.0, 3.6, 17.59], [1.01, 7.3, 18.21], [2.53, 5.35, 18.4], [2.05, 0.54, 18.54], [4.24, 2.24, 18.7], [1.62, 3.29, 18.72], [4.67, 4.99, 18.89], [5.15, 0.18, 19.03], [3.64, 7.63, 19.21], [0.0, 6.64, 19.84], [2.63, 1.94, 19.84], [1.62, 5.64, 20.46], [0.1, 3.69, 20.64], [0.58, 8.29, 20.79], [3.64, 0.58, 20.95], [1.01, 1.63, 20.97], [3.21, 3.33, 21.13], [2.73, 7.93, 21.28], [4.24, 5.97, 21.46], [2.63, 4.98, 22.08], [0.0, 0.28, 22.08], [1.01, 3.99, 22.71], [2.53, 2.03, 22.89], [2.05, 6.63, 23.03], [4.24, 8.33, 23.2], [1.62, 9.38, 23.22], [4.67, 1.67, 23.38], [5.15, 6.27, 23.52], [3.64, 4.31, 23.71], [5.22, 3.33, 24.36], [2.66, 8.0, 24.31], [1.65, 2.35, 24.97], [0.14, 0.39, 25.1], [0.57, 4.95, 25.32], [3.64, 6.6, 25.45], [1.01, 7.73, 25.35], [3.28, 9.33, 25.62], [2.67, 4.54, 26.0], [4.29, 2.54, 26.05], [2.63, 1.58, 26.56], [0.1, 6.51, 26.43], [1.07, 0.51, 27.1], [2.66, 8.11, 27.38], [1.96, 3.14, 27.7], [4.37, 4.18, 28.45], [1.73, 6.06, 27.53], [4.58, 7.27, 27.97], [0.01, 2.17, 28.13], [3.51, 0.71, 28.25], [3.02, 1.17, 29.95], [2.82, 3.62, 29.39], [1.27, 7.27, 30.77], [0.33, 5.82, 29.22], [1.37, 4.29, 30.68], [3.98, 5.79, 30.83], [3.92, 8.89, 42.98], [3.03, 1.05, 42.98], [2.16, 8.89, 41.52], [3.91, 8.89, 39.89], [3.04, 1.05, 39.89], [2.16, 8.89, 38.3], [3.91, 8.89, 36.69], [3.04, 1.05, 36.69], [2.17, 8.9, 35.09], [3.91, 8.9, 33.46], [3.03, 1.05, 33.45], [2.09, 8.79, 31.88], [3.92, 2.62, 42.98], [3.03, 4.18, 42.98], [2.16, 2.62, 41.52], [3.91, 2.62, 39.89], [3.04, 4.19, 39.89], [2.16, 2.62, 38.3], [3.91, 2.62, 36.69], [3.04, 4.19, 36.69], [2.16, 2.61, 35.08], [3.91, 2.62, 33.46], [3.04, 4.19, 33.48], [2.11, 2.72, 31.89], [1.29, 1.05, 42.98], [0.41, 2.62, 42.98], [4.79, 1.05, 41.52], [1.29, 1.05, 39.89], [0.41, 2.62, 39.89], [4.79, 1.05, 38.3], [1.29, 1.05, 36.69], [0.41, 2.62, 36.69], [4.79, 1.05, 35.07], [1.29, 1.05, 33.45], [0.41, 2.62, 33.45], [4.74, 1.06, 31.91], [3.92, 5.75, 42.98], [3.03, 7.32, 42.98], [2.16, 5.75, 41.52], [3.91, 5.75, 39.89], [3.04, 7.32, 39.89], [2.16, 5.76, 38.3], [3.91, 5.76, 36.69], [3.04, 7.32, 36.69], [2.16, 5.75, 35.12], [3.91, 5.75, 33.58], [3.04, 7.33, 33.49], [2.23, 5.78, 31.96], [1.29, 4.19, 42.98], [0.41, 5.75, 42.98], [4.79, 4.18, 41.52], [1.29, 4.19, 39.89], [0.41, 5.75, 39.89], [4.79, 4.19, 38.3], [1.29, 4.19, 36.69], [0.41, 5.76, 36.69], [4.79, 4.18, 35.1], [1.29, 4.19, 33.54], [0.42, 5.75, 33.52], [4.83, 4.25, 31.96], [1.29, 7.32, 42.98], [0.41, 8.89, 42.98], [4.79, 7.32, 41.52], [1.29, 7.32, 39.89], [0.41, 8.89, 39.89], [4.79, 7.32, 38.3], [1.29, 7.32, 36.69], [0.41, 8.89, 36.69], [4.79, 7.33, 35.11], [1.29, 7.32, 33.57], [0.41, 8.89, 33.46], [4.83, 7.24, 31.99]], "largest_force_eV_per_A": 0.073}, "notes_on_the_results": {"warnings": ["YFeO₃'s bare levels, and so the dipole, are those of its partly filled plane, and may be far from a real surface's. So may the line-up, where the crystals hardly bond.", "The joined cell has rearranged, moving an atom of Fe in YFeO₃ by 2.8 Å, and another search could end elsewhere.", "The crystals have begun to react or mix, and the values include that. These atoms have lost at least half of their shortest bonds to their own crystal, and are bonded to the other: 1 Fe of YFeO₃ (from O to Ti) and 2 O of YFeO₃ (from Fe to Ti)."]}, "run_times": ["structure search with the learned potential PET-MAD and D3 (172 atoms): 585 s on 16 vCPUs (AMD EPYC).", "r²SCAN+rVV10 potentials and edges of a bulk crystal in our DFT code (20 atoms): 20 s on 16 vCPUs (Intel Xeon).", "HSE06 band edges of a bulk crystal in our DFT code (20 atoms): 21 s on 16 vCPUs (AMD EPYC).", "r²SCAN+rVV10 relaxation of a slab in our DFT code, 6 runs (72 to 172 atoms): 37 to 3,776 s each on 16 vCPUs (AMD EPYC).", "r²SCAN+rVV10 single point of a slab in our DFT code (172 atoms): 832 s on 60 vCPUs (Intel Xeon).", "r²SCAN+rVV10 single point of a slab in our DFT code, 3 runs (72 to 100 atoms): 32 to 345 s each on 16 vCPUs (AMD EPYC).", "r²SCAN+rVV10 single point of a slab in our DFT code (172 atoms): 3,642 s on 60 vCPUs (Intel Xeon)."]}